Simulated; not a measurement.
{"formula": "Y2PtAu", "space_group": "Pmc2_1", "property": "plasma frequency and Fermi velocity", "method": {"name": "r²SCAN", "program": "The DFT code and BoltzTraP2 26.3.1", "known_error": "In our tests on 28 metals, its plasma frequencies missed the measured ones by 13% in the median and were mostly too high, most of all in the magnets Fe and FeSn, at 1.7 and 2.6 times the measured."}, "notes": ["BoltzTraP2 interpolated the bands from 490 irreducible k-points. The sums over the Fermi surface are at 300 K, without spin–orbit coupling. The plasma frequency is Drude's, unscreened. All electrons are taken to have one mean free path λ, which isn't calculated. Correlations that make electrons heavier are left out."], "values": {"plasma_frequency_eV": 3.43, "rms_fermi_velocity_1e5_m_per_s": 4.34, "resistivity_times_mean_free_path_1e-16_ohm_m2": 19.1, "lowest_plasma_frequency_eV": 3.06, "highest_plasma_frequency_eV": 3.97, "resistivity_times_mean_free_path_along_best_axis_1e-16_ohm_m2": 14.0, "resistivity_times_mean_free_path_along_worst_axis_1e-16_ohm_m2": 24.7}, "structure": {"cell": {"a": 4.591, "b": 5.603, "c": 7.129}, "sites": [["Y", "2a", 0, 0.1163, 0], ["Y", "2b", 0.5, 0.4003, 0.3687], ["Pt", "2a", 0, 0.4005, 0.6419], ["Au", "2b", 0.5, 0.0937, 0.723]], "relaxed_in": "r²SCAN", "starting_structure": "a guess, made by putting other elements into another crystal's structure, and relaxing or resizing it with learned potentials"}, "ground_state": {"method": "r²SCAN", "program": "dft", "energy_above_hull_meV_per_atom": 0, "magnetic_order": "none"}, "notes_on_the_results": {"notes": ["The plasma frequency is 3.97 eV along c, 3.20 along a and 3.06 along b, with a root mean square of 3.43. On their own k-mesh, these sums have 0.55 states per eV and atom at the Fermi level.", "The resistivity times λ is 14.0 × 10⁻¹⁶ Ω m² along c, 22.1 along a and 24.7 along b, with a harmonic mean of 19.1."]}, "run_times": {"this_property": ["r²SCAN single point with band energies (8 atoms, 240 k-points, bands at 81 k-points): 24 s on 4 vCPUs (AMD EPYC).", "r²SCAN single point with band energies, 4 runs (8 atoms, 240 k-points): from 9 s (bands at 200 k-points) to 25 s (bands at 320 k-points) on 16 vCPUs (AMD EPYC), summing to 76 s.", "BoltzTraP2, band interpolation and Boltzmann transport, 3 runs (8 atoms, 6 bands): from 4 s (81 irreducible k-points) to 5 s (490 irreducible k-points) on 4 vCPUs (AMD EPYC), summing to 13 s.", "Together these used 23 vCPU-minutes."]}}